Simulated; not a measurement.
{"material": "P6₃mc CdSe(0001)A on P6₃/mmc Al₅C₃N(0001)", "family": "junctions of semiconductors and insulators", "design": {"substrate": "Al5C3N", "film": "CdSe", "fit": 1}, "method": "One abrupt interface between two stoichiometric slabs in vacuum, at 0 K, with the film strained to the substrate. Indices are on the axes of each space group's standard setting. Each crystal was relaxed beforehand in r²SCAN+rVV10 in VASP. The learned potential PET-MAD ranked its faces and endings, and with D3 chose the arrangement, and but for magnetic metals and some other magnets set the film's thinning and inner displacements and each slab's far face, which DFT holds as they are. r²SCAN+rVV10 in our DFT code (PAW, 480 eV, dipole correction) relaxed up to 6 Å on each side of the interface, and the same atoms of each slab alone, for up to three pairs of endings. The values are those of the pair with the highest work of separation less the cost of its two cuts, which is the potential's less what the bare slabs gain in DFT. Band edges are those of the unstrained bulk crystals in HSE06, plus any spin–orbit shift from r²SCAN in VASP, lined up by the atoms' potentials in each slab's middle, and followed to the interface along any field there.", "check_against_measurements": {"summary": "The valence offsets were compared with published measurements on 103 pairs, whatever face was measured, and the conduction offsets on 40, many of them derived from measured gaps. They were 0.91 and 0.93 eV off (root mean square). Half of the valence offsets were within 0.38 eV, but 19 missed by over 1 eV, and the worst by 3.9 eV. Sorted afterwards, those with a face that is said to be made neutral by a partly filled plane, or with a warning of a field, did no better than predicting no change, and those with a gap of over 6 eV were about 1.2 eV off. The work and the dipole are unchecked. About a fifth of the library was added after this comparison: most of its magnets, ordered alloys and semimetals, every crystal of over 24 atoms, and those with Pr, Nd or a noble gas.", "properties": {"valence offset": {"bar": "missed, with a mean error in a change of 0.92 eV, against a bar of 0.35 and 1.76 for predicting no change", "least_change_taken_as_resolved": "0.95 eV"}, "conduction offset": {"bar": "missed, with a mean error in a change of 0.70 eV, against a bar of 0.35 and 1.42 for predicting no change", "least_change_taken_as_resolved": "0.95 eV"}}}, "warnings": ["Nothing tests how far the two crystals would react in time, or whether this interface could be grown. Other faces, endings or oxygen contents can give very different values."], "caution": "Some of these results are doubtful; see the notes after them.", "substrate": {"formula": "Al5C3N", "space_group": "P6_3/mmc", "lattice_lengths_A": [3.322, 3.322, 20.757], "face": "(0001)", "cells_in_the_ending": 1, "outer_planes_before_relaxing": "AlC, Al at 2.2 Å", "on_the_relaxed_bare_face": "each element's outermost atom lies at a depth of 0.0 Å for Al, 0.2 Å for C and 8.4 Å for N", "hse06_gap_eV": 2.3, "r2scan_rvv10_gap_without_spin_orbit_coupling_eV": 1.8, "spin_orbit_coupling_included": false, "bare_ionisation_energy_eV": 4.83, "bare_electron_affinity_eV": 2.53}, "film": {"formula": "CdSe", "space_group": "P6_3mc", "lattice_lengths_A": [4.328, 4.328, 7.049], "face": "(0001)A", "cells_in_the_ending": 4, "outer_planes_before_relaxing": "Cd₃, Se₄ at 0.9 Å", "on_the_relaxed_bare_face": "each element's outermost atom lies at a depth of 0.0 Å for Se and 0.0 Å for Cd", "note": "The lattice lengths are the unstrained crystal's, and the bare levels the strained film's.", "hse06_gap_eV": 1.46, "r2scan_rvv10_gap_without_spin_orbit_coupling_eV": 1.08, "spin_orbit_coupling_included": true, "bare_ionisation_energy_eV": 5.82, "bare_electron_affinity_eV": 4.36}, "fit": "4 cells of CdSe(0001)A on 7 of Al₅C₃N(0001), with [2-1-10] along [5-4-10], in 66.9 Å² and 182 atoms; the film is strained by +1.5% and +1.5% in the plane and −1.4% along its normal", "values": {"valence_offset_eV": -0.06, "conduction_offset_eV": -0.9, "work_of_separation_J_per_m2": 0.52, "shortest_distance_across_A": 2.73, "interface_dipole_eV": 0.93, "alignment": "between types I and II, as the two valence edges are nearly level"}, "standard_errors": {}, "definitions": {"valence_offset_eV": "The film's valence edge less the substrate's.", "conduction_offset_eV": "The film's conduction edge less the substrate's.", "work_of_separation_J_per_m2": "The energy to part the interface into two relaxed slabs, with the film still strained.", "shortest_distance_across_A": "The shortest distance between an atom of the substrate and one of the film.", "interface_dipole_eV": "How far joining raises the film's levels against the substrate's, from where a common vacuum level puts them."}, "search": ["the learned potential PET-MAD, with D3's dispersion, relaxed 64 placings of 4 pairs of endings, and has a work of separation of 0.54 J/m² for this one", "Al₅C₃N ends, before relaxing and in one cell of its face, in AlC, Al at 2.2 Å", "CdSe(0001)A is made neutral by a partly filled outer plane, and ends, before relaxing and in 4 cells of its face, in Cd₃, Se₄ at 0.9 Å"], "other_endings": ["in the same DFT with Al₅C₃N ending in AlN, AlC at 2.1 Å, which ranks 0.12 J/m² behind: valence offset −0.10 eV, conduction offset −0.94 eV, dipole +0.46 eV and work of separation 0.40 J/m², with a bare ionisation energy of 5.27 eV for Al₅C₃N and Cd–N nearest across (its joined cell's furthest atom, of Cd, moved 0.80 Å; less sure, for a field in a slab)", "in the same DFT with CdSe ending in Se, Cd₄ at 2.7 Å, which ranks 0.66 J/m² behind: valence offset −0.31 eV, conduction offset −1.15 eV, dipole +1.02 eV and work of separation 0.12 J/m², with a bare ionisation energy of 6.16 eV for CdSe and Se–C nearest across (its joined cell's furthest atom, of Se, moved 2.34 Å; less sure, for a field in a slab, a rearranged joined cell and a rearranged bare slab)"], "bonding": "shortest distance across 2.73 Å (Cd–C, the film's atom first); contacts within 1.17 times their covalent radii and 0.7 Å of both atoms' shortest: Cd–Al 9.0 per nm² at 3.03–3.08 Å", "structure": {"cell_A": [[-1.661, 8.631, 0.0], [-6.645, -5.754, 0.0], [0.0, 0.0, 57.6]], "symbols": "Al N Al C Al C Al C Al Al N Al C Al C Al C Al Al N Al C Al C Al C Al Al N Al C Al C Al C Al Al N Al C Al C Al C Al Al N Al C Al C Al C Al Al N Al C Al C Al C Al Al N Al C Al C Al C Al Al N Al C Al C Al C Al Al N Al C Al C Al C Al Al N Al C Al C Al C Al Al N Al C Al C Al C Al Al N Al C Al C Al C Al Al N Al C Al C Al C Al Cd Se Se Se Se Cd Cd Cd Cd Se Se Se Se Cd Cd Cd Cd Se Se Se Se Cd Cd Cd Cd Se Se Se Se Cd Cd Cd Cd Se Se Se Se Cd Cd Cd Cd Se Se Se Se Cd Cd Cd Cd Se Se Se Se Cd Cd Cd", "substrate_atoms": 126, "positions_from_the_learned_potential_A": [[-3.32, -1.92, 7.17], [-4.98, -2.88, 7.03], [-4.98, -2.88, 9.06], [-3.32, -1.92, 9.38], [-3.32, -1.92, 11.29], [-4.98, -2.88, 12.28], [-4.98, -0.96, 13.28], [-4.98, -0.96, 15.19], [-4.98, -2.88, 15.48], [-4.98, -0.96, 17.47], [-4.98, -2.88, 17.47], [-4.98, -2.88, 19.46], [-4.98, -0.96, 19.76], [-4.99, -0.98, 21.67], [-5.0, -2.87, 22.65], [-3.3, -1.9, 23.62], [-3.33, -1.9, 25.53], [-4.94, -2.9, 25.74], [-4.98, 0.96, 7.17], [-6.64, -0.0, 7.03], [-6.64, -0.0, 9.06], [-4.98, 0.96, 9.38], [-4.98, 0.96, 11.29], [-6.64, 0.0, 12.28], [-6.64, 1.92, 13.28], [-6.64, 1.92, 15.19], [-6.64, 0.0, 15.48], [-6.64, 1.92, 17.47], [-6.64, 0.0, 17.47], [-6.64, 0.0, 19.46], [-6.64, 1.92, 19.76], [-6.66, 1.9, 21.67], [-6.66, -0.02, 22.68], [-4.98, 0.93, 23.62], [-4.97, 0.95, 25.53], [-6.56, -0.03, 25.98], [-1.66, 0.96, 7.17], [-3.32, -0.0, 7.03], [-3.32, -0.0, 9.06], [-1.66, 0.96, 9.38], [-1.66, 0.96, 11.29], [-3.32, 0.0, 12.28], [-3.32, 1.92, 13.28], [-3.32, 1.92, 15.19], [-3.32, 0.0, 15.48], [-3.32, 1.92, 17.47], [-3.32, 0.0, 17.47], [-3.32, 0.0, 19.46], [-3.32, 1.92, 19.76], [-3.33, 1.94, 21.67], [-3.32, 0.0, 22.62], [-1.69, 0.97, 23.62], [-1.68, 0.95, 25.53], [-3.33, -0.0, 25.83], [-3.32, 3.83, 7.17], [-4.98, 2.87, 7.03], [-4.98, 2.87, 9.06], [-3.32, 3.83, 9.38], [-3.32, 3.84, 11.29], [-4.98, 2.88, 12.28], [-4.98, 4.8, 13.28], [-4.98, 4.8, 15.19], [-4.98, 2.88, 15.48], [-4.98, 4.8, 17.47], [-4.98, 2.88, 17.47], [-4.98, 2.88, 19.46], [-4.98, 4.8, 19.76], [-4.96, 4.79, 21.67], [-4.97, 2.88, 22.65], [-3.33, 3.87, 23.71], [-3.36, 3.88, 25.71], [-5.03, 2.85, 25.74], [-6.64, 3.83, 7.17], [-8.3, 2.87, 7.03], [-8.3, 2.87, 9.06], [-6.64, 3.83, 9.38], [-6.64, 3.84, 11.29], [0.0, 0.0, 12.28], [-6.64, -3.84, 13.28], [-6.64, -3.84, 15.19], [0.0, 0.0, 15.48], [-6.64, -3.84, 17.47], [0.0, 0.0, 17.47], [0.0, 0.0, 19.46], [-6.64, -3.84, 19.76], [-6.65, -3.81, 21.67], [-1.66, 8.62, 22.65], [-6.65, 3.84, 23.57], [-6.65, 3.84, 25.47], [-6.65, -5.7, 25.75], [-6.64, -1.92, 7.17], [-1.66, 2.87, 7.03], [-1.66, 2.87, 9.06], [-6.64, -1.92, 9.38], [-6.64, -1.92, 11.29], [-1.66, 2.88, 12.28], [-1.66, 4.8, 13.28], [-1.66, 4.8, 15.19], [-1.66, 2.88, 15.48], [-1.66, 4.8, 17.47], [-1.66, 2.88, 17.47], [-1.66, 2.88, 19.46], [-1.66, 4.8, 19.76], [-1.66, 4.8, 21.68], [-1.67, 2.9, 22.68], [-6.68, -1.94, 23.71], [-6.67, -1.97, 25.71], [-1.73, 2.82, 25.98], [-1.66, 6.71, 7.17], [-3.32, 5.75, 7.03], [-3.32, 5.75, 9.06], [-1.66, 6.71, 9.38], [-1.66, 6.71, 11.29], [-3.32, 5.75, 12.28], [-1.66, -0.96, 13.28], [-1.66, -0.96, 15.19], [-3.32, 5.75, 15.48], [-1.66, -0.96, 17.47], [-3.32, 5.75, 17.47], [-3.32, 5.75, 19.46], [-1.66, -0.96, 19.76], [-1.64, -0.96, 21.67], [-3.3, 5.75, 22.68], [-1.63, 6.7, 23.71], [-1.61, 6.73, 25.71], [-3.34, 5.84, 25.98], [-4.2, -2.4, 50.57], [-2.52, 2.4, 49.83], [-3.47, 6.69, 49.6], [-6.64, 3.93, 49.61], [-5.77, -0.56, 49.59], [-3.28, 0.21, 48.67], [-4.04, 4.15, 48.68], [-7.52, 1.44, 48.98], [-6.89, -2.92, 48.67], [-3.35, 0.01, 46.05], [-4.18, 4.31, 46.05], [-7.5, 1.44, 46.27], [-6.68, -2.88, 46.05], [-2.52, 2.4, 45.31], [-3.35, 6.72, 45.31], [-6.67, 3.84, 45.31], [-5.84, -0.48, 45.31], [-2.52, 2.4, 42.65], [-3.35, 6.72, 42.65], [-6.67, 3.84, 42.65], [-5.84, -0.48, 42.65], [-3.35, 0.0, 41.83], [-4.18, 4.32, 41.83], [-7.5, 1.44, 41.83], [-6.67, -2.87, 41.83], [-3.35, 0.0, 39.17], [-4.18, 4.32, 39.17], [-7.5, 1.44, 39.17], [-6.67, -2.87, 39.17], [-2.52, 2.4, 38.36], [-3.35, 6.72, 38.36], [-6.67, 3.84, 38.36], [-5.84, -0.48, 38.36], [-2.52, 2.4, 35.7], [-3.35, 6.72, 35.7], [-6.67, 3.84, 35.7], [-5.84, -0.48, 35.7], [-3.35, 0.0, 34.88], [-4.18, 4.32, 34.88], [-7.5, 1.44, 34.88], [-6.67, -2.87, 34.88], [-3.34, 0.01, 32.22], [-4.14, 4.24, 32.21], [-7.58, 1.46, 32.21], [-6.61, -2.8, 32.21], [-2.42, 2.36, 31.39], [-3.43, 6.66, 31.4], [-6.66, 3.84, 31.49], [-5.84, -0.37, 31.4], [-2.28, 2.14, 28.73], [-3.68, 6.66, 28.74], [-6.65, 3.84, 28.85], [-5.72, -0.15, 28.73], [-3.96, 4.07, 28.36], [-7.81, 1.4, 28.36], [-6.53, -2.58, 28.37]], "relaxed_positions_A": [[-3.32, -1.92, 7.17], [-4.98, -2.88, 7.03], [-4.98, -2.88, 9.06], [-3.32, -1.92, 9.38], [-3.32, -1.92, 11.29], [-4.98, -2.88, 12.28], [-4.98, -0.96, 13.28], [-4.98, -0.96, 15.19], [-4.98, -2.88, 15.48], [-4.98, -0.96, 17.47], [-4.98, -2.88, 17.47], [-4.98, -2.88, 19.46], [-4.98, -0.96, 19.76], [-4.99, -0.98, 21.67], [-5.0, -2.87, 22.65], [-3.31, -1.9, 23.64], [-3.33, -1.9, 25.55], [-4.94, -2.91, 25.77], [-4.98, 0.96, 7.17], [-6.64, -0.0, 7.03], [-6.64, -0.0, 9.06], [-4.98, 0.96, 9.38], [-4.98, 0.96, 11.29], [-6.64, 0.0, 12.28], [-6.64, 1.92, 13.28], [-6.64, 1.92, 15.19], [-6.64, 0.0, 15.48], [-6.64, 1.92, 17.47], [-6.64, 0.0, 17.47], [-6.64, 0.0, 19.46], [-6.64, 1.92, 19.76], [-6.66, 1.9, 21.67], [-6.65, -0.02, 22.69], [-4.97, 0.93, 23.64], [-4.96, 0.95, 25.55], [-6.57, -0.03, 25.97], [-1.66, 0.96, 7.17], [-3.32, -0.0, 7.03], [-3.32, -0.0, 9.06], [-1.66, 0.96, 9.38], [-1.66, 0.96, 11.29], [-3.32, 0.0, 12.28], [-3.32, 1.92, 13.28], [-3.32, 1.92, 15.19], [-3.32, 0.0, 15.48], [-3.32, 1.92, 17.47], [-3.32, 0.0, 17.47], [-3.32, 0.0, 19.46], [-3.32, 1.92, 19.76], [-3.33, 1.94, 21.67], [-3.32, 0.0, 22.63], [-1.69, 0.96, 23.64], [-1.68, 0.94, 25.55], [-3.32, 0.0, 25.88], [-3.32, 3.83, 7.17], [-4.98, 2.87, 7.03], [-4.98, 2.87, 9.06], [-3.32, 3.83, 9.38], [-3.32, 3.84, 11.29], [-4.98, 2.88, 12.28], [-4.98, 4.8, 13.28], [-4.98, 4.8, 15.19], [-4.98, 2.88, 15.48], [-4.98, 4.8, 17.47], [-4.98, 2.88, 17.47], [-4.98, 2.88, 19.46], [-4.98, 4.8, 19.76], [-4.96, 4.79, 21.67], [-4.97, 2.88, 22.65], [-3.33, 3.87, 23.72], [-3.36, 3.88, 25.7], [-5.04, 2.85, 25.77], [-6.64, 3.83, 7.17], [-8.3, 2.87, 7.03], [-8.3, 2.87, 9.06], [-6.64, 3.83, 9.38], [-6.64, 3.84, 11.29], [0.0, 0.0, 12.28], [-6.64, -3.84, 13.28], [-6.64, -3.84, 15.19], [0.0, 0.0, 15.48], [-6.64, -3.84, 17.47], [0.0, 0.0, 17.47], [0.0, 0.0, 19.46], [-6.64, -3.84, 19.76], [-6.65, -3.81, 21.67], [-1.66, 8.62, 22.65], [-6.65, 3.84, 23.58], [-6.65, 3.84, 25.47], [-6.64, -5.7, 25.77], [-6.64, -1.92, 7.17], [-1.66, 2.87, 7.03], [-1.66, 2.87, 9.06], [-6.64, -1.92, 9.38], [-6.64, -1.92, 11.29], [-1.66, 2.88, 12.28], [-1.66, 4.8, 13.28], [-1.66, 4.8, 15.19], [-1.66, 2.88, 15.48], [-1.66, 4.8, 17.47], [-1.66, 2.88, 17.47], [-1.66, 2.88, 19.46], [-1.66, 4.8, 19.76], [-1.66, 4.8, 21.68], [-1.67, 2.89, 22.69], [-6.67, -1.94, 23.72], [-6.66, -1.97, 25.71], [-1.73, 2.82, 25.96], [-1.66, 6.71, 7.17], [-3.32, 5.75, 7.03], [-3.32, 5.75, 9.06], [-1.66, 6.71, 9.38], [-1.66, 6.71, 11.29], [-3.32, 5.75, 12.28], [-1.66, -0.96, 13.28], [-1.66, -0.96, 15.19], [-3.32, 5.75, 15.48], [-1.66, -0.96, 17.47], [-3.32, 5.75, 17.47], [-3.32, 5.75, 19.46], [-1.66, -0.96, 19.76], [-1.64, -0.96, 21.67], [-3.3, 5.76, 22.69], [-1.63, 6.7, 23.72], [-1.61, 6.73, 25.7], [-3.34, 5.84, 25.96], [-4.18, -2.39, 50.6], [-2.51, 2.4, 49.87], [-3.46, 6.69, 49.63], [-6.62, 3.94, 49.64], [-5.76, -0.55, 49.63], [-3.27, 0.21, 48.7], [-4.03, 4.15, 48.71], [-7.51, 1.44, 49.01], [-6.88, -2.91, 48.71], [-3.33, 0.02, 46.08], [-4.16, 4.32, 46.08], [-7.49, 1.45, 46.3], [-6.67, -2.87, 46.08], [-2.51, 2.41, 45.34], [-3.34, 6.72, 45.34], [-6.66, 3.84, 45.34], [-5.83, -0.47, 45.34], [-2.51, 2.41, 42.68], [-3.34, 6.72, 42.68], [-6.66, 3.84, 42.68], [-5.83, -0.47, 42.68], [-3.34, 0.01, 41.86], [-4.17, 4.32, 41.86], [-7.49, 1.45, 41.86], [-6.66, -2.87, 41.86], [-3.34, 0.01, 39.2], [-4.17, 4.32, 39.2], [-7.49, 1.45, 39.2], [-6.66, -2.87, 39.2], [-2.51, 2.41, 38.39], [-3.34, 6.72, 38.39], [-6.66, 3.84, 38.39], [-5.83, -0.47, 38.39], [-2.51, 2.41, 35.73], [-3.34, 6.72, 35.73], [-6.66, 3.84, 35.73], [-5.83, -0.47, 35.73], [-3.34, 0.01, 34.91], [-4.17, 4.32, 34.91], [-7.49, 1.45, 34.91], [-6.66, -2.87, 34.91], [-3.34, -0.0, 32.27], [-4.14, 4.23, 32.26], [-7.58, 1.46, 32.26], [-6.6, -2.82, 32.26], [-2.41, 2.35, 31.43], [-3.42, 6.65, 31.44], [-6.66, 3.84, 31.46], [-5.85, -0.38, 31.44], [-2.29, 2.13, 28.79], [-3.67, 6.67, 28.79], [-6.65, 3.84, 28.8], [-5.7, -0.16, 28.79], [-3.93, 4.09, 28.36], [-7.8, 1.37, 28.37], [-6.56, -2.56, 28.37]], "largest_force_eV_per_A": 0.015}, "notes_on_the_results": {"warnings": ["The slab of CdSe carries a field, by which its levels are put 0.27 eV higher at the interface than in its middle. The values are less sure for that.", "CdSe's bare levels, and so the dipole, are those of its partly filled plane, and may be far from a real surface's. So may the line-up, where the crystals hardly bond."]}, "run_times": ["structure search with the learned potential PET-MAD and D3 (182 atoms): 430 s on 16 vCPUs (AMD EPYC).", "r²SCAN+rVV10 potentials and edges of a bulk crystal in our DFT code, 2 runs (4 to 18 atoms): 6 to 10 s each on 16 vCPUs (AMD EPYC).", "HSE06 band edges of a bulk crystal in our DFT code, 2 runs (4 to 18 atoms): 8 to 26 s each on 16 vCPUs (AMD EPYC, Intel Xeon).", "r²SCAN+rVV10 relaxation of a slab in our DFT code, 8 runs (56 to 182 atoms): 61 to 2,263 s each on 16 vCPUs (AMD EPYC, Intel Xeon).", "r²SCAN+rVV10 single point of a slab in our DFT code, 7 runs (56 to 182 atoms): 73 to 896 s each on 16 vCPUs (AMD EPYC, Intel Xeon)."]}